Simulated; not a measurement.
{"formula": "Au4Al3Sn", "space_group": "Pmm2", "property": "plasma frequency and Fermi velocity", "method": {"name": "r²SCAN", "program": "The DFT code and BoltzTraP2 26.3.1", "known_error": "In our tests on 28 metals, its plasma frequencies missed the measured ones by 13% in the median and were mostly too high, most of all in the magnets Fe and FeSn, at 1.7 and 2.6 times the measured."}, "notes": ["BoltzTraP2 interpolated the bands from 1610 irreducible k-points. The sums over the Fermi surface are at 300 K, without spin–orbit coupling. The plasma frequency is Drude's, unscreened. All electrons are taken to have one mean free path λ, which isn't calculated. Correlations that make electrons heavier are left out."], "values": {"plasma_frequency_eV": 6.74, "rms_fermi_velocity_1e5_m_per_s": 10.7, "resistivity_times_mean_free_path_1e-16_ohm_m2": 12.2, "lowest_plasma_frequency_eV": 5.12, "highest_plasma_frequency_eV": 7.53, "resistivity_times_mean_free_path_along_best_axis_1e-16_ohm_m2": 10.2, "resistivity_times_mean_free_path_along_worst_axis_1e-16_ohm_m2": 19.0}, "structure": {"cell": {"a": 3.382, "b": 4.177, "c": 10.303}, "sites": [["Au", "1a", 0, 0, 0], ["Au", "1b", 0, 0.5, 0.1988], ["Au", "1c", 0.5, 0, 0.4858], ["Au", "1d", 0.5, 0.5, 0.6691], ["Al", "1a", 0, 0, 0.7231], ["Al", "1b", 0, 0.5, 0.4448], ["Al", "1c", 0.5, 0, 0.2391], ["Sn", "1d", 0.5, 0.5, 0.9308]], "relaxed_in": "r²SCAN", "starting_structure": "a guess, made by putting other elements into another crystal's structure, and relaxing or resizing it with learned potentials"}, "ground_state": {"method": "r²SCAN", "program": "dft", "energy_above_hull_meV_per_atom": 102, "magnetic_order": "none"}, "notes_on_the_results": {"notes": ["The plasma frequency is 7.53 eV along a, 7.31 along b and 5.12 along c, with a root mean square of 6.74. On their own k-mesh, these sums have 0.27 states per eV and atom at the Fermi level.", "The resistivity times λ is 10.2 × 10⁻¹⁶ Ω m² along a, 10.5 along b and 19.0 along c, with a harmonic mean of 12.2."]}, "run_times": {"this_property": ["r²SCAN single point with band energies (8 atoms, 324 k-points, bands at 100 k-points): 49 s on 4 vCPUs (Intel Xeon).", "r²SCAN single point with band energies, 7 runs (8 atoms, 324 k-points): from 8 s (bands at 255 k-points) to 33 s (bands at 805 k-points) on 16 vCPUs, summing to 2.4 min.", "BoltzTraP2, band interpolation and Boltzmann transport, 4 runs (8 atoms): from 13 s (6 bands, 100 irreducible k-points) to 31 s (7 bands, 1,610 irreducible k-points) on 4 vCPUs (AMD EPYC), summing to 74 s.", "Together these used 46 vCPU-minutes."]}}